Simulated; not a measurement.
{"material": "Im-3m Fe(100) on Fm-3m LaP(100)", "family": "metals on semiconductors and insulators", "design": {"substrate": "LaP", "film": "Fe", "fit": 1}, "method": "One abrupt interface between two stoichiometric slabs in vacuum, at 0 K, with the film strained to the substrate. Indices are on the axes of each space group's standard setting. Each crystal was relaxed beforehand in r²SCAN+rVV10 in VASP. The learned potential PET-MAD ranked its faces and endings, and with D3 chose the arrangement, and but for magnetic metals and some other magnets set the film's thinning and inner displacements and each slab's far face, which DFT holds as they are. r²SCAN+rVV10 in our DFT code (PAW, 480 eV, dipole correction) relaxed up to 6 Å on each side of the interface, and the same atoms of each slab alone, for up to three pairs of endings. The values are those of the pair with the highest work of separation less the cost of its two cuts, which is the potential's less what the bare slabs gain in DFT. Band edges are those of the unstrained bulk crystals in HSE06, plus any spin–orbit shift from r²SCAN in VASP, lined up by the atoms' potentials in each slab's middle, and followed to the interface along any field there.", "check_against_measurements": {"summary": "The barriers were compared with published measurements on 249 pairs, whatever face was measured and with a pair's two barriers related by its measured gap, and were 0.45 eV off for electrons and 0.53 for holes (root mean square), with the largest misses on wide gaps. Their differences between two substrates under one metal beat predicting none, though for electrons only narrowly without the gaps of over 5 eV, but those between two metals on one substrate didn't: they were 0.44 eV off against 0.38, though 70% of those measured at 0.2 eV or more had the right sign. The works were compared with those of 62 pairs, mostly from liquid drops on ceramics or glass and then raised by 28% (the median by which the solid metals' calculated surface energies exceed their liquids' measured surface tensions), and were 0.76 J/m² too high on average, most of all on nitrides, SiC and diamond, and their differences were worse than predicting none (1.04 against 0.54 J/m²). The dipole is unchecked. Where two metals' barriers were calculated to differ by 0.65 eV or more, the measured difference was typically a third of that, so a ranking of metals is the calculation's, and may not hold in real contacts. The 25 electron barriers that were calculated at 0.6 eV or less, with 1.5 eV or more for holes, were 0.5 eV too low on average. About a fifth of the library was added after this comparison: most of its magnets, ordered alloys and semimetals, every crystal of over 24 atoms, and those with Pr, Nd or a noble gas. Eleven electron barriers with those metals, seven of them Cr's, were then 0.77 eV off, or 0.43 without Cr on BN, which was 2.2 eV too low. Three more were stopped unfinished.", "properties": {"electron barrier": {"bar": "missed, with an error in a change of substrate of 0.63 eV, against a bar of 0.40 and 1.31 for predicting no change", "least_change_taken_as_resolved": "0.65 eV"}, "hole barrier": {"bar": "missed, with an error in a change of substrate of 0.80 eV, against a bar of 0.40 and 1.71 for predicting no change", "least_change_taken_as_resolved": "0.8 eV"}}, "failed": {"a barrier's change between two metals on one substrate": "an error of 0.44 eV, against a bar of 0.40 and 0.38 for predicting no change", "work of separation": "an error in a change of 1.04 J/m², against a bar of 0.45 and 0.54 for predicting no change"}}, "known_limit": "Against measurements of liquid metals on crystals with a gap, this method's works of separation did worse than predicting no change. They are those of ideal, clean faces, and can be many times the measured ones, above all on diamond, SiC and nitrides. Our DFT code often warns that a k-mesh, which is shifted off Γ, lacks the crystal's symmetry. For 107 bulk crystals with that warning, the HSE06 gaps were within 0.1 eV of VASP's. Its effect on the slabs is untested.", "warnings": ["Nothing tests how far the two crystals would react in time, or whether this interface could be grown. Other faces, endings or oxygen contents can give very different values."], "caution": "Some of these results are doubtful; see the notes after them.", "substrate": {"formula": "LaP", "space_group": "Fm-3m", "lattice_lengths_A": [6.05, 6.05, 6.05], "face": "(100)", "cells_in_the_ending": 1, "outer_planes_before_relaxing": "LaP, LaP at 3.0 Å", "on_the_relaxed_bare_face": "each element's outermost atom lies at a depth of 0.0 Å for P and 0.0 Å for La", "hse06_gap_eV": 0.07, "r2scan_rvv10_gap_without_spin_orbit_coupling_eV": 0.05, "spin_orbit_coupling_included": true, "bare_ionisation_energy_eV": 3.97, "bare_electron_affinity_eV": 3.89}, "film": {"formula": "Fe", "space_group": "Im-3m", "lattice_lengths_A": [2.855, 2.855, 2.855], "face": "(100)", "cells_in_the_ending": 1, "outer_planes_before_relaxing": "Fe, Fe at 1.4 Å, Fe at 2.9 Å", "note": "The lattice lengths are the unstrained crystal's, and the bare levels the strained film's.", "bare_work_function_eV": 3.84}, "fit": "9 cells of Fe(100) on 4 of LaP(100), with [010] along [011], in 73.2 Å² and 145 atoms; the film is strained by −0.1% and −0.1% in the plane and +0.1% along its normal", "values": {"electron_barrier_eV": -0.46, "hole_barrier_eV": 0.54, "work_of_separation_J_per_m2": 1.79, "shortest_distance_across_A": 2.33, "interface_dipole_eV": 0.41}, "standard_errors": {"electron_barrier_eV": 0.46, "hole_barrier_eV": 0.46, "interface_dipole_eV": 0.46}, "definitions": {"electron_barrier_eV": "The substrate's conduction edge less the Fermi level.", "hole_barrier_eV": "The Fermi level less the substrate's valence edge.", "work_of_separation_J_per_m2": "The energy to part the interface into two relaxed slabs, with the film still strained.", "shortest_distance_across_A": "The shortest distance between an atom of the substrate and one of the film.", "interface_dipole_eV": "How far joining raises the film's levels against the substrate's, from where a common vacuum level puts them.", "standard_errors": "Rough allowances for tied endings, a field in a slab, charge in r²SCAN's bands or a semimetal's gap on the k-mesh. They aren't statistical, and leave out the method's own error."}, "search": ["the learned potential PET-MAD, with D3's dispersion, relaxed 32 placings, and has a work of separation of 2.83 J/m² for this one", "LaP ends, before relaxing and in one cell of its face, in LaP, LaP at 3.0 Å", "the potential has no spin, and was given Cr in place of Fe", "in the search, ferromagnetic Fe kept its bulk's structure throughout"], "other_endings": [], "bonding": "shortest distance across 2.33 Å (Fe–P, the film's atom first); contacts within 1.17 times their covalent radii and 0.7 Å of both atoms' shortest: Fe–P 12.3 per nm² at 2.33–2.55 Å, Fe–La 5.5 per nm² at 2.89–2.92 Å", "structure": {"cell_A": [[8.556, 0.0, 0.0], [0.0, 8.556, 0.0], [0.0, 0.0, 48.0]], "symbols": "La P La P La P La P La P La P La P La P La P La P La P La P La P La P La P La P La P La P La P La P La P La P La P La P La P La P La P La P La P La P La P La P Fe Fe Fe Fe Fe Fe Fe Fe Fe Fe Fe Fe Fe Fe Fe Fe Fe Fe Fe Fe Fe Fe Fe Fe Fe Fe Fe Fe Fe Fe Fe Fe Fe Fe Fe Fe Fe Fe Fe Fe Fe Fe Fe Fe Fe Fe Fe Fe Fe Fe Fe Fe Fe Fe Fe Fe Fe Fe Fe Fe Fe Fe Fe Fe Fe Fe Fe Fe Fe Fe Fe Fe Fe Fe Fe Fe Fe Fe Fe Fe Fe", "substrate_atoms": 64, "positions_from_the_learned_potential_A": [[2.14, 2.15, 6.73], [8.55, 0.01, 6.68], [0.0, 0.01, 9.68], [2.13, 2.14, 9.64], [2.14, 2.14, 12.66], [0.0, 0.0, 12.66], [0.0, 0.0, 15.68], [2.14, 2.14, 15.68], [2.14, 2.14, 18.71], [0.0, 0.0, 18.71], [0.0, 0.0, 21.73], [2.14, 2.14, 21.73], [2.14, 2.13, 24.73], [8.54, 0.01, 24.71], [0.02, 8.53, 27.6], [2.15, 2.13, 27.94], [2.14, 6.43, 6.73], [8.55, 4.29, 6.68], [0.0, 4.29, 9.68], [2.13, 6.42, 9.64], [2.14, 6.42, 12.66], [0.0, 4.28, 12.66], [0.0, 4.28, 15.68], [2.14, 6.42, 15.68], [2.14, 6.42, 18.71], [0.0, 4.28, 18.71], [0.0, 4.28, 21.73], [2.14, 6.42, 21.73], [2.14, 6.41, 24.7], [8.54, 4.26, 24.7], [0.02, 4.27, 27.6], [2.14, 6.4, 27.63], [6.42, 2.15, 6.73], [4.28, 0.01, 6.68], [4.28, 0.01, 9.68], [6.41, 2.14, 9.64], [6.42, 2.14, 12.66], [4.28, 0.0, 12.66], [4.28, 0.0, 15.68], [6.42, 2.14, 15.68], [6.42, 2.14, 18.71], [4.28, 0.0, 18.71], [4.28, 0.0, 21.73], [6.42, 2.14, 21.73], [6.42, 2.13, 24.61], [4.29, 0.0, 24.7], [4.26, 8.52, 27.6], [6.42, 2.13, 28.63], [6.42, 6.43, 6.73], [4.28, 4.29, 6.68], [4.28, 4.29, 9.68], [6.41, 6.42, 9.64], [6.42, 6.42, 12.66], [4.28, 4.28, 12.66], [4.28, 4.28, 15.68], [6.42, 6.42, 15.68], [6.42, 6.42, 18.71], [4.28, 4.28, 18.71], [4.28, 4.28, 21.73], [6.42, 6.42, 21.73], [6.42, 6.41, 24.73], [4.29, 4.26, 24.7], [4.27, 4.28, 27.59], [6.42, 6.41, 27.94], [5.0, 0.71, 41.32], [6.42, 7.84, 39.89], [5.0, 0.71, 38.46], [6.42, 7.84, 37.03], [5.0, 0.71, 35.6], [6.42, 7.84, 34.17], [5.0, 0.71, 32.74], [6.42, 7.84, 31.31], [5.0, 0.71, 29.89], [7.85, 0.71, 41.32], [0.72, 7.84, 39.89], [7.85, 0.71, 38.46], [0.72, 7.84, 37.03], [7.85, 0.71, 35.6], [0.72, 7.84, 34.17], [7.85, 0.71, 32.74], [0.72, 7.84, 31.31], [7.85, 0.71, 29.89], [2.15, 0.71, 41.32], [3.57, 7.84, 39.89], [2.15, 0.71, 38.46], [3.57, 7.84, 37.03], [2.15, 0.71, 35.6], [3.57, 7.84, 34.17], [2.15, 0.71, 32.74], [3.57, 7.84, 31.31], [2.15, 0.71, 29.89], [5.0, 6.41, 41.32], [6.42, 4.99, 39.89], [5.0, 6.41, 38.46], [6.42, 4.99, 37.03], [5.0, 6.41, 35.6], [6.42, 4.99, 34.17], [5.0, 6.41, 32.74], [6.42, 4.99, 31.31], [5.0, 6.41, 29.89], [7.85, 6.41, 41.32], [0.72, 4.99, 39.89], [7.85, 6.41, 38.46], [0.72, 4.99, 37.03], [7.85, 6.41, 35.6], [0.72, 4.99, 34.17], [7.85, 6.41, 32.74], [0.72, 4.99, 31.31], [7.85, 6.41, 29.89], [2.15, 6.41, 41.32], [3.57, 4.99, 39.89], [2.15, 6.41, 38.46], [3.57, 4.99, 37.03], [2.15, 6.41, 35.6], [3.57, 4.99, 34.17], [2.15, 6.41, 32.74], [3.57, 4.99, 31.31], [2.15, 6.41, 29.89], [5.0, 3.56, 41.32], [6.42, 2.13, 39.89], [5.0, 3.56, 38.46], [6.42, 2.13, 37.03], [5.0, 3.56, 35.6], [6.42, 2.13, 34.17], [5.0, 3.56, 32.74], [6.42, 2.13, 31.31], [5.0, 3.56, 29.89], [7.85, 3.56, 41.32], [0.72, 2.13, 39.89], [7.85, 3.56, 38.46], [0.72, 2.13, 37.03], [7.85, 3.56, 35.6], [0.72, 2.13, 34.17], [7.85, 3.56, 32.74], [0.72, 2.13, 31.31], [7.85, 3.56, 29.89], [2.15, 3.56, 41.32], [3.57, 2.13, 39.89], [2.15, 3.56, 38.46], [3.57, 2.13, 37.03], [2.15, 3.56, 35.6], [3.57, 2.13, 34.17], [2.15, 3.56, 32.74], [3.57, 2.13, 31.31], [2.15, 3.56, 29.89]], "relaxed_positions_A": [[2.14, 2.15, 6.73], [8.55, 0.01, 6.68], [0.0, 0.01, 9.68], [2.13, 2.14, 9.64], [2.14, 2.14, 12.66], [0.0, 0.0, 12.66], [0.0, 0.0, 15.68], [2.14, 2.14, 15.68], [2.14, 2.14, 18.71], [0.0, 0.0, 18.71], [0.0, 0.0, 21.73], [2.14, 2.14, 21.73], [2.14, 2.14, 24.74], [8.54, 0.01, 24.76], [0.02, 8.53, 27.67], [2.14, 2.14, 27.94], [2.14, 6.43, 6.73], [8.55, 4.29, 6.68], [0.0, 4.29, 9.68], [2.13, 6.42, 9.64], [2.14, 6.42, 12.66], [0.0, 4.28, 12.66], [0.0, 4.28, 15.68], [2.14, 6.42, 15.68], [2.14, 6.42, 18.71], [0.0, 4.28, 18.71], [0.0, 4.28, 21.73], [2.14, 6.42, 21.73], [2.14, 6.42, 24.69], [8.54, 4.26, 24.77], [0.02, 4.31, 27.68], [2.14, 6.42, 27.65], [6.42, 2.15, 6.73], [4.28, 0.01, 6.68], [4.28, 0.01, 9.68], [6.41, 2.14, 9.64], [6.42, 2.14, 12.66], [4.28, 0.0, 12.66], [4.28, 0.0, 15.68], [6.42, 2.14, 15.68], [6.42, 2.14, 18.71], [4.28, 0.0, 18.71], [4.28, 0.0, 21.73], [6.42, 2.14, 21.73], [6.42, 2.14, 24.67], [4.29, 0.01, 24.77], [4.25, 8.53, 27.68], [6.42, 2.14, 28.53], [6.42, 6.43, 6.73], [4.28, 4.29, 6.68], [4.28, 4.29, 9.68], [6.41, 6.42, 9.64], [6.42, 6.42, 12.66], [4.28, 4.28, 12.66], [4.28, 4.28, 15.68], [6.42, 6.42, 15.68], [6.42, 6.42, 18.71], [4.28, 4.28, 18.71], [4.28, 4.28, 21.73], [6.42, 6.42, 21.73], [6.42, 6.42, 24.74], [4.29, 4.27, 24.76], [4.25, 4.3, 27.67], [6.41, 6.42, 27.94], [5.0, 0.71, 41.59], [6.43, 7.84, 40.16], [5.0, 0.71, 38.73], [6.43, 7.84, 37.3], [5.0, 0.71, 35.87], [6.43, 7.82, 34.45], [4.95, 0.66, 33.05], [6.43, 7.83, 31.61], [5.18, 0.88, 30.3], [7.85, 0.71, 41.59], [0.72, 7.84, 40.16], [7.85, 0.71, 38.73], [0.72, 7.84, 37.3], [7.85, 0.71, 35.87], [0.74, 7.82, 34.44], [7.9, 0.66, 33.05], [0.73, 7.84, 31.47], [7.74, 0.85, 30.29], [2.15, 0.71, 41.59], [3.57, 7.84, 40.16], [2.15, 0.71, 38.73], [3.57, 7.84, 37.3], [2.15, 0.71, 35.87], [3.55, 7.82, 34.44], [2.15, 0.67, 32.97], [3.58, 7.85, 31.46], [2.11, 0.88, 30.07], [5.0, 6.42, 41.59], [6.43, 4.99, 40.16], [5.0, 6.42, 38.73], [6.43, 4.99, 37.3], [5.0, 6.42, 35.87], [6.42, 5.01, 34.45], [4.96, 6.42, 32.97], [6.43, 5.01, 31.62], [5.16, 6.4, 30.07], [7.85, 6.42, 41.59], [0.72, 4.99, 40.16], [7.85, 6.42, 38.73], [0.72, 4.99, 37.3], [7.85, 6.42, 35.87], [0.74, 5.01, 34.44], [7.89, 6.42, 32.98], [0.71, 4.98, 31.46], [7.68, 6.43, 30.07], [2.15, 6.42, 41.59], [3.57, 4.99, 40.16], [2.15, 6.42, 38.73], [3.57, 4.99, 37.3], [2.15, 6.42, 35.87], [3.55, 5.01, 34.44], [2.15, 6.42, 32.9], [3.57, 4.99, 31.47], [2.14, 6.42, 29.98], [5.0, 3.56, 41.59], [6.43, 2.14, 40.16], [5.0, 3.56, 38.73], [6.43, 2.14, 37.3], [5.0, 3.56, 35.87], [6.42, 2.14, 34.47], [4.95, 3.61, 33.05], [6.42, 2.14, 31.82], [5.14, 3.45, 30.29], [7.85, 3.56, 41.59], [0.72, 2.14, 40.16], [7.85, 3.56, 38.73], [0.72, 2.14, 37.3], [7.85, 3.56, 35.87], [0.74, 2.14, 34.45], [7.9, 3.61, 33.06], [0.74, 2.14, 31.62], [7.69, 3.4, 30.3], [2.15, 3.56, 41.59], [3.57, 2.14, 40.16], [2.15, 3.56, 38.73], [3.57, 2.14, 37.3], [2.15, 3.56, 35.87], [3.55, 2.14, 34.45], [2.15, 3.61, 32.98], [3.56, 2.14, 31.61], [2.15, 3.4, 30.07]], "largest_force_eV_per_A": 0.035}, "notes_on_the_results": {"warnings": ["r²SCAN all but closes LaP's gap, so its edges are less sure.", "The Fermi level has reached r²SCAN's own conduction band, whose carriers hold it back, so the barriers are less sure. The edges are read just behind the relaxed atoms.", "A negative barrier's size isn't reliable, since the edges were corrected after the charge had settled, and the k-mesh misses the band's extremum. It means that there is little or no barrier, and that the other is about the gap."]}, "run_times": ["structure search with the learned potential PET-MAD and D3 (145 atoms): 153 s on 16 vCPUs (AMD EPYC).", "r²SCAN+rVV10 potentials and edges of a bulk crystal in our DFT code (2 atoms): 5 s on 16 vCPUs (AMD EPYC).", "HSE06 band edges of a bulk crystal in our DFT code (2 atoms): 6 s on 16 vCPUs (AMD EPYC).", "r²SCAN+rVV10 relaxation of a slab in our DFT code, 4 runs (64 to 145 atoms): 46 to 3,658 s each on 16 vCPUs (AMD EPYC).", "r²SCAN+rVV10 single point of a slab in our DFT code (145 atoms): 560 s on 60 vCPUs (AMD EPYC).", "r²SCAN+rVV10 single point of a slab in our DFT code, 2 runs (64 to 81 atoms): 45 to 58 s each on 16 vCPUs (AMD EPYC)."]}